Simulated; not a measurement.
{"material": "Pm-3m NiAl(111) on R-3m Bi₂Te₃(0001)", "family": "metals on semiconductors and insulators", "design": {"substrate": "Bi2Te3", "film": "NiAl", "fit": 1}, "method": "One abrupt interface between two stoichiometric slabs in vacuum, at 0 K, with the film strained to the substrate. Indices are on the axes of each space group's standard setting. Each crystal was relaxed beforehand in r²SCAN+rVV10 in VASP. The learned potential PET-MAD ranked its faces and endings, and with D3 chose the arrangement, and but for magnetic metals and some other magnets set the film's thinning and inner displacements and each slab's far face, which DFT holds as they are. r²SCAN+rVV10 in our DFT code (PAW, 480 eV, dipole correction) relaxed up to 6 Å on each side of the interface, and the same atoms of each slab alone, for up to three pairs of endings. The values are those of the pair with the highest work of separation less the cost of its two cuts, which is the potential's less what the bare slabs gain in DFT. Band edges are those of the unstrained bulk crystals in HSE06, plus any spin–orbit shift, lined up by the atoms' potentials in each slab's middle, and followed to the interface along any field there. The spin–orbit shifts of Bi₂Te₃ are HSE06's own, on that build. They're how far the whole zone's edges move, against the mean potential, when the coupling is turned on.", "check_against_measurements": {"summary": "The barriers were compared with published measurements on 249 pairs, whatever face was measured and with a pair's two barriers related by its measured gap, and were 0.45 eV off for electrons and 0.53 for holes (root mean square), with the largest misses on wide gaps. Their differences between two substrates under one metal beat predicting none, though for electrons only narrowly without the gaps of over 5 eV, but those between two metals on one substrate didn't: they were 0.44 eV off against 0.38, though 70% of those measured at 0.2 eV or more had the right sign. The works were compared with those of 62 pairs, mostly from liquid drops on ceramics or glass and then raised by 28% (the median by which the solid metals' calculated surface energies exceed their liquids' measured surface tensions), and were 0.76 J/m² too high on average, most of all on nitrides, SiC and diamond, and their differences were worse than predicting none (1.04 against 0.54 J/m²). The dipole is unchecked. Where two metals' barriers were calculated to differ by 0.65 eV or more, the measured difference was typically a third of that, so a ranking of metals is the calculation's, and may not hold in real contacts. The 25 electron barriers that were calculated at 0.6 eV or less, with 1.5 eV or more for holes, were 0.5 eV too low on average. About a fifth of the library was added after this comparison: most of its magnets, ordered alloys and semimetals, every crystal of over 24 atoms, and those with Pr, Nd or a noble gas. Eleven electron barriers with those metals, seven of them Cr's, were then 0.77 eV off, or 0.43 without Cr on BN, which was 2.2 eV too low. Three more were stopped unfinished.", "properties": {"electron barrier": {"bar": "missed, with an error in a change of substrate of 0.63 eV, against a bar of 0.40 and 1.31 for predicting no change", "least_change_taken_as_resolved": "0.65 eV"}, "hole barrier": {"bar": "missed, with an error in a change of substrate of 0.80 eV, against a bar of 0.40 and 1.71 for predicting no change", "least_change_taken_as_resolved": "0.8 eV"}}, "failed": {"a barrier's change between two metals on one substrate": "an error of 0.44 eV, against a bar of 0.40 and 0.38 for predicting no change", "work of separation": "an error in a change of 1.04 J/m², against a bar of 0.45 and 0.54 for predicting no change"}}, "known_limit": "Against measurements of liquid metals on crystals with a gap, this method's works of separation did worse than predicting no change. They are those of ideal, clean faces, and can be many times the measured ones, above all on diamond, SiC and nitrides. Our DFT code often warns that a k-mesh, which is shifted off Γ, lacks the crystal's symmetry. For 107 bulk crystals with that warning, the HSE06 gaps were within 0.1 eV of VASP's. Its effect on the slabs is untested.", "warnings": ["Nothing tests how far the two crystals would react in time, or whether this interface could be grown. Other faces, endings or oxygen contents can give very different values."], "caution": "Some of these results are doubtful; see the notes after them.", "substrate": {"formula": "Bi2Te3", "space_group": "R-3m", "lattice_lengths_A": [4.393, 4.393, 31.582], "face": "(0001)", "cells_in_the_ending": 1, "outer_planes_before_relaxing": "Te, Bi at 1.7 Å", "on_the_relaxed_bare_face": "each element's outermost atom lies at a depth of 0.0 Å for Te and 1.7 Å for Bi", "hse06_gap_eV": 0.08, "r2scan_rvv10_gap_without_spin_orbit_coupling_eV": 0.72, "spin_orbit_coupling_included": true, "bare_ionisation_energy_eV": 5.29, "bare_electron_affinity_eV": 5.21}, "film": {"formula": "NiAl", "space_group": "Pm-3m", "lattice_lengths_A": [2.857, 2.857, 2.857], "face": "(111)", "cells_in_the_ending": 1, "outer_planes_before_relaxing": "Ni, Al at 0.8 Å, Ni at 1.6 Å, Al at 2.5 Å", "on_the_relaxed_bare_face": "each element's outermost atom lies at a depth of 0.0 Å for Ni and 0.6 Å for Al", "note": "The lattice lengths are the unstrained crystal's, and the bare levels the strained film's.", "bare_work_function_eV": 4.43}, "fit": "9 cells of NiAl(111) on 7 of Bi₂Te₃(0001), with [01-1] along [41-50], in 117.0 Å² and 231 atoms; the film is strained by −4.1% and −4.1% in the plane and +2.2% along its normal", "values": {"electron_barrier_eV": null, "hole_barrier_eV": null, "work_of_separation_J_per_m2": 1.2, "shortest_distance_across_A": 2.42, "interface_dipole_eV": null}, "standard_errors": {"electron_barrier_eV": null, "hole_barrier_eV": null, "interface_dipole_eV": null}, "definitions": {"electron_barrier_eV": "The substrate's conduction edge less the Fermi level.", "hole_barrier_eV": "The Fermi level less the substrate's valence edge.", "work_of_separation_J_per_m2": "The energy to part the interface into two relaxed slabs, with the film still strained.", "shortest_distance_across_A": "The shortest distance between an atom of the substrate and one of the film.", "interface_dipole_eV": "How far joining raises the film's levels against the substrate's, from where a common vacuum level puts them.", "standard_errors": "Rough allowances for tied endings, a field in a slab, charge in r²SCAN's bands or a semimetal's gap on the k-mesh. They aren't statistical, and leave out the method's own error."}, "search": ["the learned potential PET-MAD, with D3's dispersion, relaxed 32 placings of 2 pairs of endings, and has a work of separation of 1.38 J/m² for this one", "Bi₂Te₃ ends, before relaxing and in one cell of its face, in Te, Bi at 1.7 Å", "NiAl ends, before relaxing and in one cell of its face, in Ni, Al at 0.8 Å, Ni at 1.6 Å, Al at 2.5 Å"], "other_endings": null, "bonding": "shortest distance across 2.42 Å (Ni–Te, the film's atom first); contacts within 1.17 times their covalent radii and 0.7 Å of both atoms' shortest: Ni–Te 13.7 per nm² at 2.42–2.98 Å, Ni–Bi 0.9 per nm² at 2.63 Å, Al–Te 5.1 per nm² at 2.75–3.02 Å", "structure": {"cell_A": [[-2.197, 11.414, 0.0], [-8.786, -7.609, 0.0], [0.0, 0.0, 56.0]], "symbols": "Te Bi Te Bi Te Te Bi Te Bi Te Te Bi Te Bi Te Te Bi Te Bi Te Te Bi Te Bi Te Te Bi Te Bi Te Te Bi Te Bi Te Te Bi Te Bi Te Te Bi Te Bi Te Te Bi Te Bi Te Te Bi Te Bi Te Te Bi Te Bi Te Te Bi Te Bi Te Te Bi Te Bi Te Te Bi Te Bi Te Te Bi Te Bi Te Te Bi Te Bi Te Te Bi Te Bi Te Te Bi Te Bi Te Te Bi Te Bi Te Te Bi Te Bi Te Al Ni Al Ni Al Ni Al Ni Al Ni Al Ni Al Ni Al Ni Al Ni Al Ni Al Ni Al Ni Al Ni Al Ni Al Ni Al Ni Al Ni Al Ni Al Ni Al Ni Al Ni Al Ni Al Ni Al Ni Al Ni Al Ni Al Ni Al Ni Al Ni Al Ni Al Ni Al Ni Al Ni Al Ni Al Ni Al Ni Al Ni Al Ni Al Ni Al Ni Al Ni Al Ni Al Ni Al Ni Al Ni Al Ni Al Ni Al Ni Al Ni Al Ni Al Ni Al Ni Al Ni Al Ni Al Ni Al Ni Al Ni Al Ni Al Ni Al Ni Al Ni Al Ni Al Ni", "substrate_atoms": 105, "positions_from_the_learned_potential_A": [[-6.58, -3.8, 7.24], [-4.39, -2.53, 8.95], [-6.59, -1.26, 11.01], [-6.59, -3.8, 13.05], [-4.39, -2.54, 14.77], [-6.59, -1.27, 17.78], [-4.39, -0.0, 19.5], [-4.39, -2.54, 21.54], [-6.59, -1.27, 23.58], [-4.39, -0.0, 25.29], [-4.39, -2.54, 28.31], [-6.59, -1.27, 30.03], [-6.55, -3.85, 32.09], [-3.73, -2.48, 34.26], [-6.67, -1.16, 36.1], [-8.78, 0.0, 7.24], [-6.58, 1.27, 8.95], [-8.78, 2.54, 11.01], [-8.79, 0.0, 13.05], [-6.59, 1.27, 14.77], [-8.79, 2.54, 17.78], [-6.59, 3.8, 19.5], [-6.59, 1.27, 21.54], [-8.79, 2.54, 23.58], [-6.59, 3.8, 25.29], [-6.59, 1.27, 28.31], [-8.79, 2.54, 30.03], [-8.83, -0.1, 32.17], [-6.65, 1.33, 34.14], [-8.71, 2.51, 36.07], [-4.39, 0.0, 7.24], [-2.19, 1.27, 8.95], [-4.39, 2.54, 11.01], [-4.39, 0.0, 13.05], [-2.2, 1.27, 14.77], [-4.39, 2.54, 17.78], [-2.2, 3.8, 19.5], [-2.2, 1.27, 21.54], [-4.39, 2.54, 23.58], [-2.2, 3.8, 25.29], [-2.2, 1.27, 28.31], [-4.39, 2.54, 30.03], [-4.32, 0.1, 32.17], [-2.13, 1.33, 33.93], [-4.51, 2.71, 35.7], [-6.58, 3.81, 7.24], [-4.39, 5.08, 8.95], [-6.59, 6.34, 11.01], [-6.59, 3.8, 13.05], [-4.39, 5.07, 14.77], [-6.59, 6.34, 17.78], [-4.39, 7.61, 19.5], [-4.39, 5.07, 21.54], [-6.59, 6.34, 23.58], [-4.39, 7.61, 25.29], [-4.39, 5.07, 28.31], [-6.59, 6.34, 30.03], [-6.7, 3.78, 32.1], [-4.41, 5.1, 33.91], [-6.51, 6.41, 35.67], [-10.98, 3.81, 7.24], [-8.78, 5.08, 8.95], [-8.78, -5.07, 11.01], [-8.79, -7.61, 13.05], [-8.79, 5.07, 14.77], [-8.79, -5.07, 17.78], [-6.59, -3.8, 19.5], [-8.79, 5.07, 21.54], [-8.79, -5.07, 23.58], [-6.59, -3.8, 25.29], [-8.79, 5.07, 28.31], [-8.79, -5.07, 30.03], [-0.03, -0.01, 32.11], [-8.85, 5.13, 33.98], [-8.32, -5.19, 36.58], [-2.19, 3.81, 7.24], [-8.78, -2.53, 8.95], [-2.19, 6.34, 11.01], [-2.2, 3.8, 13.05], [-8.79, -2.54, 14.77], [-2.2, 6.34, 17.78], [-8.79, -0.0, 19.5], [-8.79, -2.54, 21.54], [-2.2, 6.34, 23.58], [-8.79, -0.0, 25.29], [-8.79, -2.54, 28.31], [-2.2, 6.34, 30.03], [-2.15, 3.81, 32.06], [-8.66, -2.48, 34.0], [-2.23, 6.11, 35.7], [-4.39, 7.61, 7.24], [-2.19, 8.88, 8.95], [-2.19, -1.26, 11.01], [-4.39, 7.61, 13.05], [-2.2, 8.88, 14.77], [-2.2, -1.27, 17.78], [-0.0, -0.0, 19.5], [-2.2, 8.88, 21.54], [-2.2, -1.27, 23.58], [-0.0, -0.0, 25.29], [-2.2, 8.88, 28.31], [-2.2, -1.27, 30.03], [-4.44, 7.66, 32.0], [-2.91, 9.0, 35.4], [-2.56, -0.16, 36.76], [-3.91, 1.45, 48.76], [-4.64, -0.66, 47.88], [-6.1, 1.03, 47.14], [-3.9, 1.45, 46.24], [-4.64, -0.66, 45.41], [-6.1, 1.03, 44.57], [-3.9, 1.45, 43.73], [-4.64, -0.67, 42.9], [-6.1, 1.03, 42.06], [-3.89, 1.44, 41.23], [-4.65, -0.67, 40.4], [-6.09, 1.04, 39.57], [-3.92, 1.48, 38.72], [-4.7, -0.68, 37.98], [-7.57, 2.71, 48.76], [-8.3, 0.6, 47.88], [-9.76, 2.29, 47.14], [-7.57, 2.72, 46.24], [-8.3, 0.6, 45.41], [-9.76, 2.3, 44.57], [-7.57, 2.72, 43.73], [-8.3, 0.61, 42.89], [-9.76, 2.29, 42.04], [-7.57, 2.71, 41.21], [-8.3, 0.61, 40.35], [-9.76, 2.27, 39.52], [-7.54, 2.71, 38.63], [-8.24, 0.58, 37.86], [-0.24, 0.18, 48.76], [-3.17, 9.48, 47.88], [-2.44, -0.24, 47.14], [-0.24, 0.18, 46.24], [-3.17, 9.48, 45.41], [-2.44, -0.24, 44.57], [-0.24, 0.18, 43.73], [-3.17, 9.48, 42.89], [-2.44, -0.25, 42.06], [-0.24, 0.18, 41.25], [-3.17, 9.47, 40.38], [-2.44, -0.26, 39.58], [-0.21, 0.14, 38.74], [-3.28, 9.52, 37.93], [-4.64, 5.25, 48.76], [-5.37, 3.14, 47.88], [-6.83, 4.83, 47.14], [-4.64, 5.25, 46.24], [-5.37, 3.14, 45.41], [-6.83, 4.83, 44.57], [-4.64, 5.25, 43.73], [-5.37, 3.14, 42.9], [-6.84, 4.83, 42.04], [-4.63, 5.25, 41.25], [-5.36, 3.15, 40.4], [-6.83, 4.81, 39.51], [-4.62, 5.24, 38.64], [-5.33, 3.14, 38.01], [-6.1, -4.89, 48.76], [-9.03, 4.41, 47.88], [-8.3, -5.32, 47.14], [-6.1, -4.89, 46.24], [-9.03, 4.41, 45.41], [-8.3, -5.31, 44.57], [-6.1, -4.89, 43.73], [-9.03, 4.41, 42.88], [-8.29, -5.32, 42.05], [-6.11, -4.9, 41.2], [-9.02, 4.39, 40.35], [-8.29, -5.32, 39.57], [-6.09, -4.88, 38.65], [-9.07, 4.41, 37.89], [-0.98, 3.98, 48.76], [-1.71, 1.87, 47.88], [-3.17, 3.56, 47.14], [-0.98, 3.99, 46.24], [-1.71, 1.87, 45.41], [-3.17, 3.56, 44.57], [-0.98, 3.99, 43.73], [-1.71, 1.87, 42.9], [-3.17, 3.56, 42.06], [-0.97, 3.99, 41.24], [-1.7, 1.87, 40.4], [-3.14, 3.57, 39.55], [-0.96, 4.02, 38.69], [-1.65, 1.86, 38.0], [-3.17, -2.36, 48.76], [-6.1, 6.94, 47.88], [-5.37, -2.78, 47.14], [-3.17, -2.36, 46.24], [-6.1, 6.95, 45.41], [-5.37, -2.78, 44.57], [-3.17, -2.36, 43.73], [-6.1, 6.94, 42.89], [-5.37, -2.79, 42.05], [-3.18, -2.36, 41.23], [-6.1, 6.93, 40.4], [-5.38, -2.79, 39.55], [-3.23, -2.41, 38.67], [-6.11, 6.9, 38.02], [-6.83, -1.09, 48.76], [-7.57, -3.2, 47.88], [-9.03, -1.51, 47.14], [-6.83, -1.09, 46.24], [-7.57, -3.2, 45.41], [-9.03, -1.51, 44.57], [-6.83, -1.09, 43.73], [-7.57, -3.2, 42.89], [-9.04, -1.5, 42.05], [-6.84, -1.08, 41.26], [-7.58, -3.19, 40.37], [-9.06, -1.48, 39.53], [-6.85, -1.07, 38.82], [-7.54, -3.15, 37.93], [-1.71, 7.79, 48.76], [-2.44, 5.68, 47.88], [-3.91, 7.37, 47.14], [-1.71, 7.79, 46.24], [-2.44, 5.68, 45.41], [-3.9, 7.37, 44.57], [-1.71, 7.79, 43.73], [-2.44, 5.68, 42.9], [-3.9, 7.37, 42.05], [-1.7, 7.8, 41.2], [-2.45, 5.69, 40.42], [-3.91, 7.37, 39.51], [-1.73, 7.82, 38.55], [-2.42, 5.66, 38.07]], "relaxed_positions_A": [[-6.58, -3.8, 7.24], [-4.39, -2.53, 8.95], [-6.59, -1.26, 11.01], [-6.59, -3.8, 13.05], [-4.39, -2.54, 14.77], [-6.59, -1.27, 17.78], [-4.39, 0.0, 19.5], [-4.39, -2.54, 21.54], [-6.59, -1.27, 23.58], [-4.39, 0.0, 25.29], [-4.39, -2.54, 28.31], [-6.59, -1.27, 30.03], [-6.52, -3.82, 32.09], [-3.7, -2.38, 34.21], [-6.64, -1.22, 36.09], [-8.78, 0.0, 7.24], [-6.58, 1.27, 8.95], [-8.78, 2.54, 11.01], [-8.79, 0.0, 13.05], [-6.59, 1.27, 14.77], [-8.79, 2.54, 17.78], [-6.59, 3.8, 19.5], [-6.59, 1.27, 21.54], [-8.79, 2.54, 23.58], [-6.59, 3.8, 25.29], [-6.59, 1.27, 28.31], [-8.79, 2.54, 30.03], [-8.83, -0.03, 32.08], [-6.57, 1.28, 34.05], [-8.64, 2.48, 36.12], [-4.39, 0.0, 7.24], [-2.19, 1.27, 8.95], [-4.39, 2.54, 11.01], [-4.39, 0.0, 13.05], [-2.2, 1.27, 14.77], [-4.39, 2.54, 17.78], [-2.2, 3.8, 19.5], [-2.2, 1.27, 21.54], [-4.39, 2.54, 23.58], [-2.2, 3.8, 25.29], [-2.2, 1.27, 28.31], [-4.39, 2.54, 30.03], [-4.39, 0.04, 32.05], [-1.32, 1.92, 34.17], [-4.48, 2.67, 35.73], [-6.58, 3.81, 7.24], [-4.39, 5.08, 8.95], [-6.59, 6.34, 11.01], [-6.59, 3.8, 13.05], [-4.39, 5.07, 14.77], [-6.59, 6.34, 17.78], [-4.39, 7.61, 19.5], [-4.39, 5.07, 21.54], [-6.59, 6.34, 23.58], [-4.39, 7.61, 25.29], [-4.39, 5.07, 28.31], [-6.59, 6.34, 30.03], [-6.66, 3.75, 32.06], [-4.51, 5.1, 34.0], [-6.57, 6.53, 35.66], [-10.98, 3.81, 7.24], [-8.78, 5.08, 8.95], [-8.78, -5.07, 11.01], [-8.79, -7.61, 13.05], [-8.79, 5.07, 14.77], [-8.79, -5.07, 17.78], [-6.59, -3.8, 19.5], [-8.79, 5.07, 21.54], [-8.79, -5.07, 23.58], [-6.59, -3.8, 25.29], [-8.79, 5.07, 28.31], [-8.79, -5.07, 30.03], [-0.05, -0.05, 32.12], [-8.99, 5.2, 33.86], [-8.23, -5.24, 36.81], [-2.19, 3.81, 7.24], [-8.78, -2.53, 8.95], [-2.19, 6.34, 11.01], [-2.2, 3.8, 13.05], [-8.79, -2.54, 14.77], [-2.2, 6.34, 17.78], [-8.79, 0.0, 19.5], [-8.79, -2.54, 21.54], [-2.2, 6.34, 23.58], [-8.79, 0.0, 25.29], [-8.79, -2.54, 28.31], [-2.2, 6.34, 30.03], [-2.23, 3.83, 32.01], [-8.74, -2.62, 33.96], [-2.22, 6.08, 35.71], [-4.39, 7.61, 7.24], [-2.19, 8.88, 8.95], [-2.19, -1.26, 11.01], [-4.39, 7.61, 13.05], [-2.2, 8.88, 14.77], [-2.2, -1.27, 17.78], [0.0, 0.0, 19.5], [-2.2, 8.88, 21.54], [-2.2, -1.27, 23.58], [0.0, 0.0, 25.29], [-2.2, 8.88, 28.31], [-2.2, -1.27, 30.03], [-4.42, 7.64, 32.01], [-2.83, 8.99, 35.43], [-2.53, -0.17, 36.78], [-3.89, 1.44, 48.83], [-4.62, -0.67, 47.96], [-6.09, 1.02, 47.22], [-3.89, 1.45, 46.31], [-4.62, -0.67, 45.48], [-6.09, 1.02, 44.65], [-3.89, 1.45, 43.8], [-4.62, -0.67, 42.93], [-6.08, 1.03, 42.12], [-3.88, 1.44, 41.26], [-4.62, -0.67, 40.42], [-6.07, 1.03, 39.62], [-3.91, 1.47, 38.72], [-4.69, -0.7, 37.97], [-7.55, 2.71, 48.83], [-8.29, 0.6, 47.96], [-9.75, 2.29, 47.22], [-7.55, 2.71, 46.31], [-8.28, 0.6, 45.48], [-9.75, 2.29, 44.65], [-7.55, 2.71, 43.8], [-8.28, 0.6, 42.93], [-9.74, 2.29, 42.11], [-7.55, 2.71, 41.26], [-8.28, 0.61, 40.38], [-9.75, 2.27, 39.6], [-7.52, 2.68, 38.69], [-8.23, 0.57, 37.86], [-0.23, 0.18, 48.83], [-3.16, 9.48, 47.96], [-2.43, -0.25, 47.22], [-0.23, 0.18, 46.31], [-3.16, 9.48, 45.48], [-2.43, -0.24, 44.65], [-0.23, 0.18, 43.8], [-3.16, 9.48, 42.92], [-2.43, -0.25, 42.11], [-0.22, 0.18, 41.28], [-3.16, 9.46, 40.41], [-2.42, -0.27, 39.58], [-0.18, 0.13, 38.75], [-3.26, 9.52, 37.97], [-4.62, 5.25, 48.83], [-5.36, 3.14, 47.96], [-6.82, 4.83, 47.22], [-4.62, 5.25, 46.31], [-5.36, 3.14, 45.48], [-6.82, 4.83, 44.65], [-4.62, 5.25, 43.8], [-5.36, 3.14, 42.95], [-6.82, 4.83, 42.1], [-4.62, 5.25, 41.28], [-5.34, 3.15, 40.43], [-6.8, 4.8, 39.57], [-4.59, 5.23, 38.64], [-5.34, 3.13, 38.02], [-6.09, -4.9, 48.83], [-9.02, 4.4, 47.96], [-8.29, -5.32, 47.22], [-6.09, -4.89, 46.31], [-9.02, 4.41, 45.48], [-8.28, -5.32, 44.65], [-6.09, -4.89, 43.8], [-9.02, 4.4, 42.93], [-8.28, -5.32, 42.12], [-6.1, -4.89, 41.25], [-8.99, 4.39, 40.41], [-8.28, -5.34, 39.61], [-6.06, -4.9, 38.72], [-9.0, 4.37, 37.97], [-0.96, 3.98, 48.83], [-1.7, 1.87, 47.96], [-3.16, 3.56, 47.22], [-0.96, 3.98, 46.31], [-1.69, 1.87, 45.48], [-3.16, 3.56, 44.65], [-0.96, 3.98, 43.8], [-1.7, 1.86, 42.95], [-3.16, 3.56, 42.11], [-0.96, 3.99, 41.29], [-1.69, 1.87, 40.45], [-3.12, 3.56, 39.6], [-0.94, 4.02, 38.72], [-1.64, 1.85, 38.06], [-3.16, -2.36, 48.83], [-6.09, 6.94, 47.96], [-5.36, -2.78, 47.22], [-3.16, -2.36, 46.31], [-6.09, 6.94, 45.48], [-5.36, -2.78, 44.65], [-3.16, -2.36, 43.8], [-6.09, 6.94, 42.93], [-5.36, -2.78, 42.11], [-3.16, -2.36, 41.25], [-6.08, 6.92, 40.43], [-5.36, -2.79, 39.61], [-3.22, -2.41, 38.68], [-6.09, 6.88, 38.03], [-6.82, -1.09, 48.83], [-7.55, -3.2, 47.96], [-9.02, -1.51, 47.22], [-6.82, -1.09, 46.31], [-7.55, -3.2, 45.48], [-9.02, -1.51, 44.65], [-6.82, -1.09, 43.8], [-7.56, -3.2, 42.93], [-9.02, -1.5, 42.11], [-6.83, -1.08, 41.29], [-7.57, -3.19, 40.42], [-9.04, -1.47, 39.58], [-6.83, -1.06, 38.83], [-7.5, -3.13, 37.98], [-1.7, 7.78, 48.83], [-2.43, 5.67, 47.96], [-3.89, 7.36, 47.22], [-1.69, 7.79, 46.31], [-2.43, 5.67, 45.48], [-3.89, 7.37, 44.65], [-1.7, 7.79, 43.8], [-2.43, 5.67, 42.94], [-3.89, 7.37, 42.1], [-1.69, 7.8, 41.24], [-2.43, 5.69, 40.45], [-3.9, 7.36, 39.56], [-1.7, 7.84, 38.57], [-2.39, 5.67, 38.09]], "largest_force_eV_per_A": 0.075}, "notes_on_the_results": {"warnings": ["Spin–orbit coupling may close or invert Bi₂Te₃'s gap, so its edges may be out by a few tenths of an eV.", "The joined cell has rearranged, moving an atom of Te in Bi₂Te₃ by 1.5 Å, and another search could end elsewhere.", "The crystals have begun to react or mix, and the values include that. These atoms have lost at least half of their shortest bonds to their own crystal, and are bonded to the other: 1 Bi of Bi₂Te₃ (from Te to Ni).", "The comparison with measurements had no search of the whole zone, and took every spin–orbit shift from r²SCAN, so it doesn't test how the edges of Bi₂Te₃ are found here."], "why_null": "Values of electron_barrier_eV, hole_barrier_eV, interface_dipole_eV and other_endings that aren't known to be sound are left out."}, "run_times": ["structure search with the learned potential PET-MAD and D3 (231 atoms): 421 s on 16 vCPUs (AMD EPYC).", "r²SCAN+rVV10 potentials and edges of a bulk crystal in our DFT code (5 atoms): 7 s on 16 vCPUs (AMD EPYC).", "HSE06 band edges of a bulk crystal in our DFT code (5 atoms): 10 s on 16 vCPUs (AMD EPYC).", "r²SCAN+rVV10 relaxation of a slab in our DFT code, 5 runs (105 to 231 atoms): 161 to 1,504 s each on 16 vCPUs (Intel Xeon).", "r²SCAN+rVV10 single point of a slab in our DFT code, 2 runs (231 atoms): 733 to 1,706 s each on 60 vCPUs (Intel Xeon).", "r²SCAN+rVV10 single point of a slab in our DFT code, 3 runs (105 to 126 atoms): 241 to 515 s each on 16 vCPUs (Intel Xeon).", "HSE06 band edges of Bi₂Te₃, at listed points and over the zone, in our DFT code (5 atoms): 14 s on 16 vCPUs (AMD EPYC).", "HSE06 band edges of Bi₂Te₃ over the zone, without and with spin–orbit coupling, each started from r²SCAN, in our DFT code (5 atoms): 174 s on 16 vCPUs (Intel Xeon)."]}